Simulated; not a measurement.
{"formula": "BeAl2B28", "space_group": "P1", "property": "effective masses", "method": {"name": "r²SCAN without spin–orbit coupling or phonons, as the bare bands' conductivity masses, averaged over each edge's carriers at 300 K", "program": "The DFT code and BoltzTraP2 26.3.1", "known_error": "In our tests against HSE06 with spin–orbit coupling, r²SCAN's mean masses were 8% off for the electrons of 12 semiconductors and 13% off for the holes of nine, which were mostly too light."}, "notes": ["A carrier's mass is the harmonic mean over directions.", "The distance to the next band is the least at one k-point, among the states within 0.1 eV of the edge.", "The calculated cell is nearly 2 copies of a smaller one. That folds the bands, so the next band can be the same one, brought from another wavevector."], "caution": "The crystal's structure or ground state is in some doubt; see the notes after the results.", "values": {"electron_mass_mₑ": 0.81, "electron_masses_by_direction_mₑ": {"at 15° from [1−10]": 0.54, "at 16° from the normal to the ab plane": 0.72, "at 20° from [110]": 2.1}, "electron_density_of_states_mass_mₑ": 1.4, "effective_density_of_conduction_states_at_300_K_per_cm3": 4e+19, "distance_to_the_next_conduction_band_eV": 0.41, "hole_mass_mₑ": 0.8, "hole_masses_by_direction_mₑ": {"at 2° from b": 0.56, "at 26° from the normal to the bc plane": 0.59, "along [10−1]": 3.3}, "hole_density_of_states_mass_mₑ": 1.1, "effective_density_of_valence_states_at_300_K_per_cm3": 2.8e+19, "distance_to_the_next_valence_band_eV": 0.41}, "structure": {"cell": {"a": 7.164, "b": 7.195, "c": 10.921, "alpha": 102.68, "beta": 101.09, "gamma": 111.28}, "sites": [["Be", "1a", 0.0071, 0.0079, 0.0005], ["Be", "1a", 0.4639, 0.9127, 0.4503], ["Al", "1a", 0.0488, 0.5697, 0.5211], ["Al", "1a", 0.6633, 0.6495, 0.9851], ["Al", "1a", 0.7123, 0.4343, 0.723], ["Al", "1a", 0.7302, -0.0328, 0.2352], ["B", "1a", 0.0772, 0.7986, 0.8895], ["B", "1a", 0.0733, 0.2901, 0.3885], ["B", "1a", 0.0862, 0.5579, 0.807], ["B", "1a", 0.0861, 0.2943, 0.559], ["B", "1a", 0.0907, 0.7995, 0.0579], ["B", "1a", 0.0862, 0.0515, 0.308], ["B", "1a", 0.1083, 0.4104, 0.9253], ["B", "1a", 0.109, 0.5637, 0.0831], ["B", "1a", 0.1085, 0.9096, 0.4276], ["B", "1a", 0.1113, 0.0641, 0.585], ["B", "1a", 0.3123, 0.8042, 0.8611], ["B", "1a", 0.3126, 0.4544, 0.519], ["B", "1a", 0.315, 0.961, 0.0208], ["B", "1a", 0.3122, 0.3005, 0.3596], ["B", "1a", 0.329, 0.5636, 0.8847], ["B", "1a", 0.3359, 0.8105, 0.1379], ["B", "1a", 0.3371, 0.3134, 0.6373], ["B", "1a", 0.3347, 0.0698, 0.3852], ["B", "1a", 0.3463, 0.57, 0.0547], ["B", "1a", 0.3505, 0.0763, 0.5555], ["B", "1a", 0.4637, 0.8124, 0.0136], ["B", "1a", 0.4734, 0.3161, 0.5128], ["B", "1a", 0.4827, 0.2207, 0.1129], ["B", "1a", 0.4804, 0.8811, 0.7697], ["B", "1a", 0.4796, 0.4793, 0.7956], ["B", "1a", 0.4784, 0.3774, 0.2678], ["B", "1a", 0.4834, 0.7243, 0.6147], ["B", "1a", 0.4826, 0.9793, 0.2968], ["B", "1a", 0.514, 0.4851, 0.1384], ["B", "1a", 0.5208, 0.9916, 0.6409], ["B", "1a", 0.6208, 0.2184, 0.2667], ["B", "1a", 0.6247, 0.7207, 0.766], ["B", "1a", 0.6765, 0.1457, 0.8065], ["B", "1a", 0.6715, 0.6407, 0.3061], ["B", "1a", 0.6761, 0.3876, 0.0581], ["B", "1a", 0.6816, 0.378, 0.8969], ["B", "1a", 0.6833, 0.8785, 0.3968], ["B", "1a", 0.6865, 0.896, 0.5613], ["B", "1a", 0.743, 0.9856, 0.0466], ["B", "1a", 0.7413, 0.9749, 0.8832], ["B", "1a", 0.7426, 0.4887, 0.5473], ["B", "1a", 0.7448, 0.2233, 0.1374], ["B", "1a", 0.7351, 0.4695, 0.3833], ["B", "1a", 0.749, 0.7257, 0.6383], ["B", "1a", 0.7981, 0.6436, 0.1804], ["B", "1a", 0.8028, 0.1522, 0.6782], ["B", "1a", 0.9065, 0.8835, 0.8044], ["B", "1a", 0.9037, 0.3759, 0.3034], ["B", "1a", 0.9407, 0.3899, 0.6459], ["B", "1a", 0.939, 0.8869, 0.1451], ["B", "1a", 0.9394, 0.1507, 0.8325], ["B", "1a", 0.9354, 0.6414, 0.3308], ["B", "1a", 0.9431, 0.9914, 0.6765], ["B", "1a", 0.9402, 0.4843, 0.1735], ["B", "1a", 0.954, 0.5566, 0.9298], ["B", "1a", 0.9509, 0.0525, 0.433]], "relaxed_in": "r²SCAN", "starting_structure": "a guess, made by putting other elements into another crystal's structure, and relaxing or resizing it with learned potentials"}, "ground_state": {"method": "r²SCAN", "program": "dft", "energy_above_hull_meV_per_atom": 0, "magnetic_order": "none"}, "notes_on_the_results": {"notes": ["The remaining notes are on the crystal's structure and ground state.", "The crystal's relaxation moved far from the starting structure.", "At its size, the gap in r²SCAN is typically 20 to 40% too narrow, by our tests, and can be under half the real one."]}, "run_times": {"this_property": ["r²SCAN single point with band energies, 6 runs (62 atoms, 60 k-points): from 13 s (bands at 1 k-point) to 1.7 min (bands at 320 k-points) on 16 vCPUs, summing to 7.0 min.", "BoltzTraP2, band interpolation and Boltzmann transport (62 atoms, 4 bands, 571 irreducible k-points): 6 s on 4 vCPUs (AMD EPYC).", "Together these used 1.9 vCPU-hours."]}}